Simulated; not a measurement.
{"reaction": "RuCl2(CO)3 + SiH4 → Ru(SiH3)Cl(CO)3 + HCl", "what": "Silylation in the gas: the SiH3 of SiH4 takes the place of Cl on Ru, and that leaves with its H.", "about": "One reaction of two uncharged molecules in the gas. The first is a precursor for atomic layer or chemical vapour deposition, a fragment of one or the product of its earlier exchanges, and the other a co-reactant, etchant, by-product or radical that it may meet. Such reactions run where doses overlap, and are only analogues of those on a surface. The reaction was listed by rule, so the same pair may react faster in another way, and its molecules may never have been made. Each is taken as a monomer, though some, such as BH3 and many of Al's, dimerise. Formulas show which atoms are joined, and no multiple bonds.", "method": {"program": "PySCF 2.15.1, in Gaussian basis sets with density fitting. Elements beyond Kr have scalar-relativistic core potentials, and lighter ones no relativity.", "search": "The learned potential OrbMol-v2 searched each molecule's shapes, conformers and spins. It sought the path from random guesses with the bonds half made, and by drawing the free molecules together, and followed each saddle down on both sides. Isomers of one complex are taken to interconvert freely.", "structures": "The lowest few forms of each molecule and the lowest path's saddles were relaxed in ωB97X-D3(BJ), in def2-TZVP with def2-SVP on C and H. So were that path's intermediates, and the reactants' complex and the deepest one where the potential binds them by over 34 kJ/mol, in one whole spin. That functional also gave the harmonic vibrations (by finite differences), the dipoles, the Mayer bond orders and the Hirshfeld charges, whose free atoms are spherical, spin-restricted Hartree–Fock ones.", "energies": "Single points on those structures in def2-TZVPD, with no counterpoise correction. ωB97M-V is the main method, and each molecule has the spin that is lowest in it. Open shells are unrestricted, and so is a singlet saddle, pair's complex or molecule with a partly filled d shell, where ωB97X-D3(BJ) finds that lower. Those states were tested for stability only in that functional, from which the others start. The d⁰ molecules of Cr, Ru and Os were tested too, unless a doubt says otherwise, but are taken as open shells only where all four functionals prefer that by 8 kJ/mol or more, since exact exchange favours it. Other singlet molecules are restricted and untested. r²SCAN has no exact exchange, and usually puts barriers too low. Spin–orbit coupling is left out, but for the levels of free O, OH and halogen atoms, which are from separate first-order PBE0 runs in our DFT code.", "CCSD(T)": "On restricted Hartree–Fock orbitals with a frozen core, in def2-TZVPP, plus MP2's change on going to def2-QZVPP. It isn't extrapolated to a complete basis. Transition metals' outer s and p shells, and the d shells of Ga to Br and In to I, are correlated in these valence bases with no counterpoise correction, which overbinds their saddles and complexes (by up to 26 kJ/mol, or 39%, in a few tests in MP2).", "thermal_terms": "Ideal gases at 1 bar, of rigid rotors with unscaled harmonic vibrations, each in one conformer. The entropy of modes under about 100 cm⁻¹ is damped by Grimme's formula. All the methods share these terms.", "rates": "Transition-state theory from the free reactants over each saddle, with Eckart's tunnelling. That is in series with their meeting, as hard spheres 5 Å across, and with the products' parting, by detailed balance with such a meeting (or for a single product, with its falling apart at kT/h). They're forward rates, in the limit of high pressure, with any complex in a steady state. An error of 10 kJ/mol changes one eightfold at 300 °C. The shared entropies' error can be tenfold too, and isn't in the spread."}, "known_errors": ["Against measurements on small molecules, ωB97M-V missed three of our five marks. Its reaction enthalpies are off by 7 kJ/mol on average (8%) in 27 cases with no transition metal, which passed, and by 20 (24%) in 14 with one, which missed. Its 16 rates of abstraction are off threefold on average, which passed. Its 12 other rates are off twentyfold, and their changes between like cases by 106%, which missed. The worst are its only two of transition metals: Ti(NMe2)4 with NH3 is ten million times too slow, for no known reason, and Fe(CO)4 with H2, which changes spin, 20,000 times too fast. Its 20 activation energies are off by 7 kJ/mol (42%), which missed. In that order CCSD(T), which lacks that Ti case, is off by 6%, 16%, elevenfold, eightfold and 21%. Four more cases have no calculated rate. Nearly all the rates are of silanes and germanes, and none is of Mo, W, Ru, Rh or Ir, nor of an exchange between centres, a silylation, an addition to an oxo or a transfer of O.", "In 47 random cases with a rate, most of them small, a separate search from other random starts gave one over ten times higher in 1 (2%), by 300,000 times, and over ten times lower in 2.", "DFT refines only the potential's lowest saddle for a stage, unless that fails. "], "molecules": {"RuCl2(CO)3": {"spin": "singlet", "reacting_bonds": ["Ru–Cl 2.31 Å, order 0.95"], "charges_e": ["Ru +0.39"], "dipole_D": 5.61, "symmetry_number": 1}, "SiH4": {"spin": "singlet", "reacting_bonds": ["H–Si 1.48 Å, order 0.96"], "dipole_D": 0.0, "symmetry_number": 12}, "Ru(SiH3)Cl(CO)3": {"spin": "singlet", "reacting_bonds": ["Ru–Si 2.33 Å, order 1.00"], "charges_e": ["Ru +0.23"], "dipole_D": 2.77, "symmetry_number": 1}, "HCl": {"spin": "singlet", "reacting_bonds": ["H–Cl 1.28 Å, order 0.99"], "dipole_D": 1.26, "symmetry_number": 1}}, "reaction_enthalpy_at_298_K_kJ_mol": {"ωB97M-V": -35.3, "PW6B95-D3(BJ)": -34.3, "PBE0-D3(BJ)": -37.4, "r²SCAN-D4": -23.2, "CCSD(T)": -44.7, "range": "21.5 kJ/mol, 61% of their mean size", "signs": "agree"}, "of_which_zero_point_kJ_mol": -1.2, "reaction_entropy_at_298_K_J_mol_K": 5.8, "ωB97M-V_reaction_free_energy_at_1_bar_kJ_mol": {"100 °C": -37.1, "200 °C": -37.3, "300 °C": -37.6, "400 °C": -37.9}, "paths": [{"whole_spin": "singlet", "tries": 216, "path": "The lowest found. A lower one may exist.", "stages": [{"saddle_between": "the reactants' complex and the products' complex, by descents in DFT", "imaginary_mode_cm-1": "851i", "enthalpy_over_the_free_reactants_at_298_K_kJ_mol": {"ωB97M-V": -1.5, "PW6B95-D3(BJ)": 5.6, "PBE0-D3(BJ)": -6.6, "r²SCAN-D4": 2.6, "CCSD(T)": -6.6, "range": "12.2 kJ/mol, of values near zero", "signs": "differ"}, "of_which_zero_point_kJ_mol": -0.9, "entropy_at_298_K_J_mol_K": -145.5, "parting": ["Ru–Cl 2.45 Å, order 0.63", "H–Si 1.91 Å, order 0.24"], "forming": ["Ru–Si 2.50 Å, order 0.65", "H–Cl 1.60 Å, order 0.41"], "other_bonds_between_the_two": ["Ru–H 1.75 Å, order 0.29"], "charge_on_the_first_reactants_atoms_e": -0.02, "structure_Å": "Ru 0.00 0.00 0.00; C 1.95 0.15 -0.50; O 3.06 0.25 -0.72; C -0.55 1.43 -1.11; O -0.87 2.31 -1.75; C -0.48 -1.34 -1.27; O -0.80 -2.13 -2.02; Cl 0.40 1.63 1.69; Cl 0.39 -1.76 1.67; Si -2.35 0.26 0.81; H -3.28 -0.50 -0.08; H -2.59 -0.20 2.20; H -2.64 1.70 0.71; H -0.86 -0.84 1.27"}], "lowest_complexes_found": [{"what": "the reactants' complex", "enthalpy_over_the_free_reactants_at_298_K_kJ_mol": {"ωB97M-V": -69.7, "PW6B95-D3(BJ)": -59.2, "PBE0-D3(BJ)": -59.0, "r²SCAN-D4": -47.6, "range": "22.1 kJ/mol, 38% of their mean size", "signs": "agree"}, "entropy_at_298_K_J_mol_K": -142.2, "parting": ["Ru–Cl 2.37 Å, order 0.88", "H–Si 1.57 Å, order 0.56"], "forming": ["Ru–Si 2.83 Å, order 0.26", "H–Cl 2.94 Å, order 0.00"], "other_bonds_between_the_two": ["Ru–H 1.74 Å, order 0.36", "Cl–Si 2.96 Å, order 0.12"], "charge_on_the_first_reactants_atoms_e": -0.06}]}], "rates": {"°C": [100, 200, 300, 400], "log10_rate_constant_cm3_per_molecule_and_s": {"ωB97M-V": [-13.8, -13.7, -13.6, -13.4], "PW6B95-D3(BJ)": [-14.6, -14.3, -14.1, -13.9], "PBE0-D3(BJ)": [-13.1, -13.1, -13.1, -13.0], "r²SCAN-D4": [-14.2, -14.0, -13.8, -13.7], "CCSD(T)": [-13.1, -13.1, -13.1, -13.0], "range": [1.5, 1.2, 1.0, 0.9]}, "ωB97M-V_log10_chance_per_collision": [-4.5, -4.4, -4.3, -4.2], "ωB97M-V_limited_at_300_°C_by": "a saddle", "ωB97M-V_tunnelling_factor_at_the_highest_saddle": [0.92, 0.92, 0.92, 0.92]}, "run_times": ["search over shapes, conformers and spins, with the learned potential OrbMol-v2, 4 runs (2 to 12 atoms): 10 to 46 s each on 4 vCPUs (AMD EPYC, Intel Xeon).", "ωB97X-D3(BJ) relaxations and vibrations, and single points in four functionals, in PySCF, 2 runs (9 to 12 atoms): 884 to 2,618 s each on 8 vCPUs (AMD EPYC, Intel Xeon).", "ωB97X-D3(BJ) relaxations and vibrations, and single points in four functionals, in PySCF, 2 runs (2 to 5 atoms): 8 to 24 s each on 4 vCPUs (AMD EPYC).", "search for a reaction's path, with the learned potential OrbMol-v2, 2 runs (14 atoms): 330 to 654 s each on 16 vCPUs (AMD EPYC).", "ωB97X-D3(BJ) saddle search and vibrations, and single points in four functionals, in PySCF (14 atoms): 2,323 s on 16 vCPUs (AMD EPYC).", "ωB97X-D3(BJ) relaxation of a complex, its vibrations, and single points in four functionals, in PySCF (14 atoms): 1,233 s on 16 vCPUs (AMD EPYC).", "CCSD(T) in a triple-zeta basis, and MP2 in that and a quadruple-zeta one, in PySCF, 2 runs (12 to 14 atoms): 2,542 to 7,555 s each on 32 vCPUs (Intel Xeon).", "CCSD(T) in a triple-zeta basis, and MP2 in that and a quadruple-zeta one, in PySCF (9 atoms): 2,289 s on 16 vCPUs (AMD EPYC).", "CCSD(T) in a triple-zeta basis, and MP2 in that and a quadruple-zeta one, in PySCF, 2 runs (2 to 5 atoms): 4 to 38 s each on 4 vCPUs (AMD EPYC)."]}